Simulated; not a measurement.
{"material": "F-43m CdS(110) on F-43m NbFeSb(110)", "family": "junctions of semiconductors and insulators", "design": {"substrate": "NbFeSb", "film": "CdS F-43m", "fit": 1}, "method": "One abrupt interface between two stoichiometric slabs in vacuum, at 0 K, with the film strained to the substrate. Indices are on the axes of each space group's standard setting. Each crystal was relaxed beforehand in r²SCAN+rVV10 in VASP. The learned potential PET-MAD ranked its faces and endings, and with D3 chose the arrangement, and but for magnetic metals and some other magnets set the film's thinning and inner displacements and each slab's far face, which DFT holds as they are. r²SCAN+rVV10 in our DFT code (PAW, 480 eV, dipole correction) relaxed up to 6 Å on each side of the interface, and the same atoms of each slab alone, for up to three pairs of endings. The values are those of the pair with the highest work of separation less the cost of its two cuts, which is the potential's less what the bare slabs gain in DFT. Band edges are those of the unstrained bulk crystals in HSE06, plus any spin–orbit shift from r²SCAN in VASP, lined up by the atoms' potentials in each slab's middle, and followed to the interface along any field there.", "check_against_measurements": {"summary": "The valence offsets were compared with published measurements on 103 pairs, whatever face was measured, and the conduction offsets on 40, many of them derived from measured gaps. They were 0.91 and 0.93 eV off (root mean square). Half of the valence offsets were within 0.38 eV, but 19 missed by over 1 eV, and the worst by 3.9 eV. Sorted afterwards, those with a face that is said to be made neutral by a partly filled plane, or with a warning of a field, did no better than predicting no change, and those with a gap of over 6 eV were about 1.2 eV off. The work and the dipole are unchecked. About a fifth of the library was added after this comparison: most of its magnets, ordered alloys and semimetals, every crystal of over 24 atoms, and those with Pr, Nd or a noble gas.", "properties": {"valence offset": {"bar": "missed, with a mean error in a change of 0.92 eV, against a bar of 0.35 and 1.76 for predicting no change", "least_change_taken_as_resolved": "0.95 eV"}, "conduction offset": {"bar": "missed, with a mean error in a change of 0.70 eV, against a bar of 0.35 and 1.42 for predicting no change", "least_change_taken_as_resolved": "0.95 eV"}}}, "known_limit": "Our DFT code often warns that a k-mesh, which is shifted off Γ, lacks the crystal's symmetry. For 107 bulk crystals with that warning, the HSE06 gaps were within 0.1 eV of VASP's. Its effect on the slabs is untested.", "warnings": ["Nothing tests how far the two crystals would react in time, or whether this interface could be grown. Other faces, endings or oxygen contents can give very different values."], "caution": "Some of these results are doubtful; see the notes after them.", "substrate": {"formula": "NbFeSb", "space_group": "F-43m", "lattice_lengths_A": [5.91, 5.91, 5.91], "face": "(110)", "cells_in_the_ending": 1, "outer_planes_before_relaxing": "NbFeSb, NbFeSb at 2.1 Å", "on_the_relaxed_bare_face": "each element's outermost atom lies at a depth of 0.0 Å for Sb, 0.3 Å for Nb and 0.3 Å for Fe", "hse06_gap_eV": 1.26, "r2scan_rvv10_gap_without_spin_orbit_coupling_eV": 0.75, "spin_orbit_coupling_included": true, "bare_ionisation_energy_eV": 4.7, "bare_electron_affinity_eV": 3.44}, "film": {"formula": "CdS", "space_group": "F-43m", "lattice_lengths_A": [5.862, 5.862, 5.862], "face": "(110)", "cells_in_the_ending": 1, "outer_planes_before_relaxing": "CdS, CdS at 2.1 Å", "on_the_relaxed_bare_face": "each element's outermost atom lies at a depth of 0.0 Å for S and 0.6 Å for Cd", "note": "The lattice lengths are the unstrained crystal's, and the bare levels the strained film's.", "hse06_gap_eV": 2.11, "r2scan_rvv10_gap_without_spin_orbit_coupling_eV": 1.5, "spin_orbit_coupling_included": true, "bare_ionisation_energy_eV": 6.7, "bare_electron_affinity_eV": 4.59}, "fit": "1 cell of CdS(110) on 1 of NbFeSb(110), with [1-10] along [1-10], in 24.7 Å² and 55 atoms; the film is strained by +0.8% and +0.8% in the plane and −0.9% along its normal", "values": {"valence_offset_eV": -1.74, "conduction_offset_eV": -0.89, "work_of_separation_J_per_m2": 1.94, "shortest_distance_across_A": 2.25, "interface_dipole_eV": 0.26, "alignment": "staggered (type II), with the lower conduction edge in CdS and the higher valence edge in NbFeSb"}, "standard_errors": {"valence_offset_eV": 0.2, "conduction_offset_eV": 0.2, "interface_dipole_eV": 0.2}, "definitions": {"valence_offset_eV": "The film's valence edge less the substrate's.", "conduction_offset_eV": "The film's conduction edge less the substrate's.", "work_of_separation_J_per_m2": "The energy to part the interface into two relaxed slabs, with the film still strained.", "shortest_distance_across_A": "The shortest distance between an atom of the substrate and one of the film.", "interface_dipole_eV": "How far joining raises the film's levels against the substrate's, from where a common vacuum level puts them.", "standard_errors": "Rough allowances for tied endings, a field in a slab, charge in r²SCAN's bands or a semimetal's gap on the k-mesh. They aren't statistical, and leave out the method's own error."}, "search": ["the learned potential PET-MAD, with D3's dispersion, relaxed 32 placings, and has a work of separation of 1.97 J/m² for this one", "NbFeSb ends, before relaxing and in one cell of its face, in NbFeSb, NbFeSb at 2.1 Å", "CdS ends, before relaxing and in one cell of its face, in CdS, CdS at 2.1 Å"], "other_endings": [], "bonding": "shortest distance across 2.25 Å (S–Fe, the film's atom first); contacts within 1.17 times their covalent radii and 0.7 Å of both atoms' shortest: S–Fe 4.0 per nm² at 2.25 Å, S–Nb 8.1 per nm² at 2.74–2.79 Å, Cd–Sb 4.0 per nm² at 2.78 Å, Cd–Nb 4.0 per nm² at 2.83 Å", "structure": {"cell_A": [[4.179, 0.0, 0.0], [0.0, 5.91, 0.0], [0.0, 0.0, 57.6]], "symbols": "Nb Fe Sb Nb Fe Sb Nb Fe Sb Nb Fe Sb Nb Fe Sb Nb Fe Sb Nb Fe Sb Nb Fe Sb Nb Fe Sb Nb Fe Sb Nb Fe Sb Cd S Cd S Cd S Cd S Cd S Cd S Cd S Cd S Cd S Cd S Cd S", "substrate_atoms": 33, "positions_from_the_learned_potential_A": [[4.18, 0.05, 7.17], [2.09, 1.48, 7.23], [4.18, 3.04, 6.88], [2.09, 2.96, 9.07], [0.0, 4.49, 9.14], [2.09, 0.0, 9.21], [0.0, 0.02, 11.27], [2.09, 1.49, 11.28], [4.18, 2.97, 11.21], [2.09, 2.96, 13.33], [0.0, 4.43, 13.33], [2.09, 5.91, 13.33], [0.0, 0.0, 15.42], [2.09, 1.48, 15.42], [0.0, 2.96, 15.42], [2.09, 2.96, 17.51], [0.0, 4.43, 17.51], [2.09, 0.0, 17.51], [0.0, 0.0, 19.6], [2.09, 1.48, 19.6], [0.0, 2.96, 19.6], [2.09, 2.96, 21.69], [0.0, 4.43, 21.69], [2.09, 0.0, 21.69], [0.0, 0.01, 23.77], [2.09, 1.48, 23.76], [4.18, 2.96, 23.79], [2.09, 2.97, 25.87], [4.18, 4.45, 25.88], [2.09, 5.91, 25.85], [4.18, 0.05, 27.97], [2.09, 1.44, 27.86], [4.18, 2.96, 27.96], [4.07, 4.85, 50.08], [1.98, 0.08, 50.72], [1.98, 1.49, 48.65], [4.07, 2.93, 48.49], [4.07, 4.45, 46.44], [1.98, 5.91, 46.53], [1.98, 1.45, 44.44], [4.07, 2.91, 44.44], [4.07, 4.41, 42.39], [1.98, 5.86, 42.39], [1.98, 1.45, 40.34], [4.07, 2.91, 40.33], [4.07, 4.41, 38.28], [1.98, 5.86, 38.28], [1.98, 1.45, 36.23], [4.07, 2.91, 36.23], [4.08, 4.5, 34.31], [1.99, 0.01, 34.09], [2.0, 1.48, 32.02], [4.09, 2.91, 32.27], [4.08, 4.39, 30.36], [2.05, 0.25, 29.76]], "relaxed_positions_A": [[4.18, 0.05, 7.17], [2.09, 1.48, 7.23], [4.18, 3.04, 6.88], [2.09, 2.96, 9.07], [0.0, 4.49, 9.14], [2.09, 0.0, 9.21], [0.0, 0.02, 11.27], [2.09, 1.49, 11.28], [4.18, 2.97, 11.21], [2.09, 2.96, 13.33], [0.0, 4.43, 13.33], [2.09, 5.91, 13.33], [0.0, 0.0, 15.42], [2.09, 1.48, 15.42], [0.0, 2.96, 15.42], [2.09, 2.96, 17.51], [0.0, 4.43, 17.51], [2.09, 0.0, 17.51], [0.0, 0.0, 19.6], [2.09, 1.48, 19.6], [0.0, 2.96, 19.6], [2.09, 2.96, 21.69], [0.0, 4.43, 21.69], [2.09, 0.0, 21.69], [-0.0, 0.0, 23.77], [2.09, 1.48, 23.77], [4.18, 2.96, 23.79], [2.09, 2.94, 25.88], [4.18, 4.45, 25.9], [2.09, 5.89, 25.84], [4.17, 0.0, 27.99], [2.09, 1.42, 27.85], [4.18, 2.92, 27.94], [4.09, 4.89, 50.13], [2.0, 0.11, 50.77], [2.0, 1.52, 48.7], [4.09, 2.97, 48.54], [4.09, 4.49, 46.49], [2.0, 5.94, 46.58], [2.0, 1.49, 44.5], [4.08, 2.95, 44.49], [4.08, 4.45, 42.44], [1.99, 5.9, 42.44], [2.0, 1.49, 40.39], [4.08, 2.95, 40.39], [4.08, 4.45, 38.33], [1.99, 5.9, 38.33], [2.0, 1.49, 36.28], [4.08, 2.95, 36.28], [4.09, 4.52, 34.31], [2.0, 0.04, 34.17], [2.0, 1.47, 32.02], [4.09, 2.92, 32.32], [4.08, 4.33, 30.34], [2.05, 0.25, 29.78]], "largest_force_eV_per_A": 0.009}, "notes_on_the_results": {"warnings": ["Alone, the slab of NbFeSb has states deep in its gap, as a face that isn't fully reconstructed does. Its bare levels, the dipole and the work may therefore be far from a real surface's, and so may the line-up where the crystals hardly bond.", "In r²SCAN's narrower gaps the two crystals' bands overlap, so charge that passes between them may make the offsets too small."]}, "run_times": ["structure search with the learned potential PET-MAD and D3 (55 atoms): 91 s on 16 vCPUs (Intel Xeon).", "r²SCAN+rVV10 potentials and edges of a bulk crystal in our DFT code, 2 runs (2 to 3 atoms): 3 to 13 s each on 16 vCPUs (AMD EPYC, Intel Xeon).", "HSE06 band edges of a bulk crystal in our DFT code, 2 runs (2 to 3 atoms): 7 to 11 s each on 16 vCPUs (AMD EPYC, Intel Xeon).", "r²SCAN+rVV10 relaxation of a slab in our DFT code, 3 runs (22 to 55 atoms): 29 to 295 s each on 16 vCPUs (AMD EPYC, Intel Xeon).", "r²SCAN+rVV10 single point of a slab in our DFT code, 3 runs (22 to 55 atoms): 25 to 145 s each on 16 vCPUs (AMD EPYC, Intel Xeon)."]}